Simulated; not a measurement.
{"material": "Fm-3m Li₂Te(111) on Fm-3m K₂Se(111)", "family": "junctions of semiconductors and insulators", "design": {"substrate": "K2Se", "film": "Li2Te", "fit": 1}, "method": "One abrupt interface between two stoichiometric slabs in vacuum, at 0 K, with the film strained to the substrate. Indices are on the axes of each space group's standard setting. Each crystal was relaxed beforehand in r²SCAN+rVV10 in VASP. The learned potential PET-MAD ranked its faces and endings, and with D3 chose the arrangement, and but for magnetic metals and some other magnets set the film's thinning and inner displacements and each slab's far face, which DFT holds as they are. r²SCAN+rVV10 in our DFT code (PAW, 480 eV, dipole correction) relaxed up to 6 Å on each side of the interface, and the same atoms of each slab alone, for up to three pairs of endings. The values are those of the pair with the highest work of separation less the cost of its two cuts, which is the potential's less what the bare slabs gain in DFT. Band edges are those of the unstrained bulk crystals in HSE06, plus any spin–orbit shift from r²SCAN in VASP, lined up by the atoms' potentials in each slab's middle, and followed to the interface along any field there.", "check_against_measurements": {"summary": "The valence offsets were compared with published measurements on 103 pairs, whatever face was measured, and the conduction offsets on 40, many of them derived from measured gaps. They were 0.91 and 0.93 eV off (root mean square). Half of the valence offsets were within 0.38 eV, but 19 missed by over 1 eV, and the worst by 3.9 eV. Sorted afterwards, those with a face that is said to be made neutral by a partly filled plane, or with a warning of a field, did no better than predicting no change, and those with a gap of over 6 eV were about 1.2 eV off. The work and the dipole are unchecked. About a fifth of the library was added after this comparison: most of its magnets, ordered alloys and semimetals, every crystal of over 24 atoms, and those with Pr, Nd or a noble gas.", "properties": {"valence offset": {"bar": "missed, with a mean error in a change of 0.92 eV, against a bar of 0.35 and 1.76 for predicting no change", "least_change_taken_as_resolved": "0.95 eV"}, "conduction offset": {"bar": "missed, with a mean error in a change of 0.70 eV, against a bar of 0.35 and 1.42 for predicting no change", "least_change_taken_as_resolved": "0.95 eV"}}}, "known_limit": "Our DFT code often warns that a k-mesh, which is shifted off Γ, lacks the crystal's symmetry. For 107 bulk crystals with that warning, the HSE06 gaps were within 0.1 eV of VASP's. Its effect on the slabs is untested.", "warnings": ["Nothing tests how far the two crystals would react in time, or whether this interface could be grown. Other faces, endings or oxygen contents can give very different values."], "caution": "Some of these results are doubtful; see the notes after them.", "substrate": {"formula": "K2Se", "space_group": "Fm-3m", "lattice_lengths_A": [7.636, 7.636, 7.636], "face": "(111)", "cells_in_the_ending": 1, "outer_planes_before_relaxing": "K, Se at 1.1 Å, K at 2.2 Å", "on_the_relaxed_bare_face": "each element's outermost atom lies at a depth of 0.0 Å for K and 1.1 Å for Se", "hse06_gap_eV": 2.96, "r2scan_rvv10_gap_without_spin_orbit_coupling_eV": 2.48, "spin_orbit_coupling_included": true, "bare_ionisation_energy_eV": 3.83, "bare_electron_affinity_eV": 0.87}, "film": {"formula": "Li2Te", "space_group": "Fm-3m", "lattice_lengths_A": [6.484, 6.484, 6.484], "face": "(111)", "cells_in_the_ending": 1, "outer_planes_before_relaxing": "Li, Te at 0.9 Å, Li at 1.9 Å", "on_the_relaxed_bare_face": "each element's outermost atom lies at a depth of 0.0 Å for Li and 0.6 Å for Te", "note": "The lattice lengths are the unstrained crystal's, and the bare levels the strained film's.", "hse06_gap_eV": 2.92, "r2scan_rvv10_gap_without_spin_orbit_coupling_eV": 2.86, "spin_orbit_coupling_included": true, "bare_ionisation_energy_eV": 4.82, "bare_electron_affinity_eV": 1.9}, "fit": "4 cells of Li₂Te(111) on 3 of K₂Se(111), with [1-10] along [1-21], in 75.7 Å² and 105 atoms; the film is strained by +2.0% and +2.0% in the plane and −0.8% along its normal", "values": {"valence_offset_eV": 0.59, "conduction_offset_eV": 0.55, "work_of_separation_J_per_m2": 0.38, "shortest_distance_across_A": 2.49, "interface_dipole_eV": 1.59, "alignment": "staggered (type II), with the lower conduction edge in K₂Se and the higher valence edge in Li₂Te"}, "standard_errors": {}, "definitions": {"valence_offset_eV": "The film's valence edge less the substrate's.", "conduction_offset_eV": "The film's conduction edge less the substrate's.", "work_of_separation_J_per_m2": "The energy to part the interface into two relaxed slabs, with the film still strained.", "shortest_distance_across_A": "The shortest distance between an atom of the substrate and one of the film.", "interface_dipole_eV": "How far joining raises the film's levels against the substrate's, from where a common vacuum level puts them."}, "search": ["the learned potential PET-MAD, with D3's dispersion, relaxed 32 placings, and has a work of separation of 0.44 J/m² for this one", "K₂Se ends, before relaxing and in one cell of its face, in K, Se at 1.1 Å, K at 2.2 Å", "Li₂Te ends, before relaxing and in one cell of its face, in Li, Te at 0.9 Å, Li at 1.9 Å"], "other_endings": [], "bonding": "shortest distance across 2.49 Å (Li–Se, the film's atom first); contacts within 1.17 times their covalent radii and 0.7 Å of both atoms' shortest: Li–Se 4.0 per nm² at 2.49–2.51 Å, Li–K 2.6 per nm² at 3.36–3.46 Å, Te–K 9.2 per nm² at 3.44–3.78 Å", "structure": {"cell_A": [[0.0, 9.352, 0.0], [-8.099, -4.676, 0.0], [0.0, 0.0, 51.2]], "symbols": "K Se K K Se K K Se K K Se K K Se K K Se K K Se K K Se K K Se K K Se K K Se K K Se K K Se K K Se K K Se K Li Te Li Li Te Li Li Te Li Li Te Li Li Te Li Li Te Li Li Te Li Li Te Li Li Te Li Li Te Li Li Te Li Li Te Li Li Te Li Li Te Li Li Te Li Li Te Li Li Te Li Li Te Li Li Te Li Li Te Li", "substrate_atoms": 45, "positions_from_the_learned_potential_A": [[-2.7, 1.56, 6.63], [-5.4, 3.12, 7.71], [-5.39, 0.01, 8.84], [-5.4, 3.12, 11.03], [-5.4, 0.0, 12.13], [-2.7, 1.56, 13.23], [-5.4, 0.0, 15.44], [-2.7, 1.56, 16.54], [-5.4, 3.12, 17.64], [-2.7, 1.56, 19.84], [-5.4, 3.12, 20.95], [-5.41, -0.02, 21.99], [-5.38, 2.95, 24.25], [-5.46, -0.07, 25.23], [-2.74, 1.56, 26.75], [-5.4, -3.11, 6.63], [-8.1, -1.56, 7.71], [-8.09, -4.67, 8.84], [-0.0, 3.12, 11.03], [-0.0, 0.0, 12.13], [-5.4, -3.12, 13.23], [-0.0, 0.0, 15.44], [-5.4, -3.12, 16.54], [-0.0, 3.12, 17.64], [-5.4, -3.12, 19.84], [0.0, 3.12, 20.95], [-8.08, 4.67, 21.98], [-0.15, 3.13, 24.27], [-8.06, 4.62, 25.22], [-5.42, 6.19, 25.5], [-0.0, 6.24, 6.63], [-2.7, -1.56, 7.71], [-2.69, 4.68, 8.84], [-2.7, -1.56, 11.03], [-2.7, 4.68, 12.13], [-0.0, 6.23, 13.23], [-2.7, 4.68, 15.44], [0.0, 6.23, 16.54], [-2.7, -1.56, 17.64], [0.0, 6.23, 19.84], [-2.7, 7.79, 20.95], [-2.7, 4.69, 21.99], [-2.61, -1.49, 24.26], [-2.72, 4.72, 25.25], [-0.0, 6.2, 26.69], [-2.75, 6.16, 44.57], [-4.1, -0.86, 43.95], [-5.45, 1.49, 43.02], [-4.11, -0.86, 41.15], [-5.46, 1.48, 40.24], [-2.76, 6.16, 39.32], [-5.46, 1.48, 37.44], [-2.76, 6.16, 36.52], [-4.11, -0.86, 35.61], [-2.76, 6.16, 33.73], [-4.1, -0.86, 32.82], [-5.51, 1.48, 31.93], [-4.12, -0.99, 30.03], [-5.45, 6.18, 28.94], [-3.07, 5.23, 27.69], [-2.75, 1.48, 44.57], [-4.1, 3.82, 43.95], [-5.45, 6.16, 43.02], [-4.11, 3.82, 41.15], [-5.46, 6.16, 40.24], [-2.76, 1.48, 39.32], [-5.46, 6.16, 37.44], [-2.76, 1.48, 36.52], [-4.11, 3.82, 35.61], [-2.76, 1.48, 33.73], [-4.11, 3.82, 32.82], [-5.45, 6.16, 31.85], [-4.22, 3.91, 29.99], [-5.4, 1.52, 29.22], [-2.75, 1.5, 30.08], [-6.8, 3.82, 44.57], [-0.05, 1.48, 43.95], [-1.4, 3.82, 43.02], [-0.06, 1.48, 41.15], [-1.41, 3.82, 40.24], [-6.8, 3.82, 39.32], [-1.41, 3.82, 37.44], [-6.81, 3.82, 36.52], [-0.06, 1.48, 35.61], [-6.81, 3.82, 33.73], [-0.05, 1.49, 32.82], [-1.4, 3.88, 31.93], [-8.02, -3.13, 30.02], [-1.45, -0.83, 29.2], [-7.52, 4.72, 27.65], [-6.8, -0.86, 44.57], [-0.05, 6.16, 43.95], [-1.4, 8.5, 43.02], [-0.06, 6.16, 41.15], [-1.41, 8.5, 40.24], [-6.8, -0.86, 39.32], [-1.41, 8.5, 37.44], [-6.81, -0.86, 36.52], [-0.06, 6.16, 35.61], [-6.81, -0.86, 33.73], [-0.06, 6.16, 32.88], [-1.36, 8.46, 31.92], [-0.04, 6.16, 30.1], [-1.39, 3.78, 29.21], [-5.66, -0.63, 27.64]], "relaxed_positions_A": [[-2.7, 1.56, 6.63], [-5.4, 3.12, 7.71], [-5.39, 0.01, 8.84], [-5.4, 3.12, 11.03], [-5.4, 0.0, 12.13], [-2.7, 1.56, 13.23], [-5.4, 0.0, 15.44], [-2.7, 1.56, 16.54], [-5.4, 3.12, 17.64], [-2.7, 1.56, 19.84], [-5.4, 3.12, 20.95], [-5.41, -0.02, 21.99], [-5.37, 2.96, 24.26], [-5.47, -0.06, 25.22], [-2.74, 1.55, 26.75], [-5.4, -3.11, 6.63], [-8.1, -1.56, 7.71], [-8.09, -4.67, 8.84], [0.0, 3.12, 11.03], [0.0, 0.0, 12.13], [-5.4, -3.12, 13.23], [0.0, 0.0, 15.44], [-5.4, -3.12, 16.54], [0.0, 3.12, 17.64], [-5.4, -3.12, 19.84], [0.0, 3.12, 20.95], [-8.08, 4.67, 21.98], [-0.15, 3.13, 24.27], [-8.06, 4.62, 25.22], [-5.42, 6.2, 25.5], [-0.0, 6.24, 6.63], [-2.7, -1.56, 7.71], [-2.69, 4.68, 8.84], [-2.7, -1.56, 11.03], [-2.7, 4.68, 12.13], [0.0, 6.23, 13.23], [-2.7, 4.68, 15.44], [0.0, 6.23, 16.54], [-2.7, -1.56, 17.64], [0.0, 6.23, 19.84], [-2.7, 7.79, 20.95], [-2.7, 4.69, 21.99], [-2.62, -1.49, 24.26], [-2.71, 4.72, 25.24], [-0.0, 6.2, 26.67], [-2.74, 6.17, 44.63], [-4.09, -0.85, 44.02], [-5.44, 1.5, 43.08], [-4.1, -0.85, 41.22], [-5.45, 1.49, 40.31], [-2.75, 6.17, 39.39], [-5.45, 1.49, 37.51], [-2.75, 6.17, 36.59], [-4.1, -0.85, 35.67], [-2.75, 6.17, 33.8], [-4.09, -0.85, 32.85], [-5.5, 1.47, 31.97], [-4.12, -0.99, 30.05], [-5.45, 6.18, 28.94], [-3.08, 5.21, 27.67], [-2.74, 1.49, 44.63], [-4.09, 3.83, 44.02], [-5.44, 6.17, 43.08], [-4.1, 3.83, 41.22], [-5.45, 6.17, 40.31], [-2.75, 1.49, 39.39], [-5.45, 6.17, 37.51], [-2.75, 1.49, 36.59], [-4.1, 3.83, 35.67], [-2.75, 1.49, 33.8], [-4.11, 3.83, 32.85], [-5.45, 6.17, 31.88], [-4.22, 3.93, 30.03], [-5.4, 1.52, 29.23], [-2.75, 1.49, 30.11], [-6.79, 3.83, 44.63], [-0.04, 1.49, 44.02], [-1.39, 3.83, 43.08], [-0.05, 1.49, 41.22], [-1.4, 3.83, 40.31], [-6.8, 3.83, 39.39], [-1.4, 3.83, 37.51], [-6.8, 3.83, 36.59], [-0.05, 1.49, 35.67], [-6.8, 3.83, 33.8], [-0.05, 1.5, 32.85], [-1.39, 3.89, 31.96], [-8.0, -3.11, 30.05], [-1.45, -0.82, 29.21], [-7.52, 4.72, 27.64], [-6.79, -0.85, 44.63], [-0.04, 6.17, 44.02], [-1.39, 8.51, 43.08], [-0.05, 6.17, 41.22], [-1.4, 8.51, 40.31], [-6.8, -0.85, 39.39], [-1.4, 8.51, 37.51], [-6.8, -0.85, 36.59], [-0.05, 6.17, 35.67], [-6.8, -0.85, 33.8], [-0.05, 6.17, 32.92], [-1.36, 8.46, 31.96], [-0.04, 6.17, 30.13], [-1.39, 3.78, 29.23], [-5.66, -0.63, 27.64]], "largest_force_eV_per_A": 0.029}, "notes_on_the_results": {"warnings": ["The joined cell has rearranged, moving an atom of Li in Li₂Te by 1.9 Å, and another search could end elsewhere.", "The crystals have begun to react or mix, and the values include that. These atoms have lost at least half of their shortest bonds to their own crystal, and are bonded to the other: 3 Li of Li₂Te (from Li to Se)."]}, "run_times": ["structure search with the learned potential PET-MAD and D3 (105 atoms): 212 s on 16 vCPUs (AMD EPYC).", "r²SCAN+rVV10 potentials and edges of a bulk crystal in our DFT code, 2 runs (3 atoms): 5 s each on 16 vCPUs (AMD EPYC).", "HSE06 band edges of a bulk crystal in our DFT code, 2 runs (3 atoms): 6 to 11 s each on 16 vCPUs (AMD EPYC, Intel Xeon).", "r²SCAN+rVV10 relaxation of a slab in our DFT code, 3 runs (45 to 105 atoms): 27 to 93 s each on 16 vCPUs (AMD EPYC, Intel Xeon).", "r²SCAN+rVV10 single point of a slab in our DFT code, 3 runs (45 to 105 atoms): 28 to 163 s each on 16 vCPUs (AMD EPYC, Intel Xeon)."]}